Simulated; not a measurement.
{"reaction": "Ti(N(CH3)2)3Cp + SiH4 → Ti(N(CH3)2)3(SiH3) + CpH", "what": "Silylation in the gas: the SiH3 of SiH4 takes the place of Cp on Ti, and that leaves with its H.", "abbreviations": {"CpH": "cyclopentadiene, C5H6", "Cp": "cyclopentadienyl, C5H5"}, "about": "One reaction of two uncharged molecules in the gas. The first is a precursor for atomic layer or chemical vapour deposition, a fragment of one or the product of its earlier exchanges, and the other a co-reactant, etchant, by-product or radical that it may meet. Such reactions run where doses overlap, and are only analogues of those on a surface. The reaction was listed by rule, so the same pair may react faster in another way, and its molecules may never have been made. Each is taken as a monomer, though some, such as BH3 and many of Al's, dimerise. Formulas show which atoms are joined, and no multiple bonds.", "method": {"program": "PySCF 2.15.1, in Gaussian basis sets with density fitting. Elements beyond Kr have scalar-relativistic core potentials, and lighter ones no relativity.", "search": "The learned potential OrbMol-v2 searched each molecule's shapes, conformers and spins. It sought the path from random guesses with the bonds half made, and by drawing the free molecules together, and followed each saddle down on both sides. Isomers of one complex are taken to interconvert freely.", "structures": "The lowest few forms of each molecule and the lowest path's saddles were relaxed in ωB97X-D3(BJ), in def2-TZVP with def2-SVP on C and H. So were that path's intermediates, and the reactants' complex and the deepest one where the potential binds them by over 34 kJ/mol, in one whole spin. That functional also gave the harmonic vibrations (by finite differences), the dipoles, the Mayer bond orders and the Hirshfeld charges, whose free atoms are spherical, spin-restricted Hartree–Fock ones.", "energies": "Single points on those structures in def2-TZVPD, with no counterpoise correction. ωB97M-V is the main method, and each molecule has the spin that is lowest in it. Open shells are unrestricted, and so is a singlet saddle, pair's complex or molecule with a partly filled d shell, where ωB97X-D3(BJ) finds that lower. Those states were tested for stability only in that functional, from which the others start. The d⁰ molecules of Cr, Ru and Os were tested too, unless a doubt says otherwise, but are taken as open shells only where all four functionals prefer that by 8 kJ/mol or more, since exact exchange favours it. Other singlet molecules are restricted and untested. r²SCAN has no exact exchange, and usually puts barriers too low. Spin–orbit coupling is left out, but for the levels of free O, OH and halogen atoms, which are from separate first-order PBE0 runs in our DFT code.", "thermal_terms": "Ideal gases at 1 bar, of rigid rotors with unscaled harmonic vibrations, each in one conformer. The entropy of modes under about 100 cm⁻¹ is damped by Grimme's formula. All the methods share these terms.", "rates": "Transition-state theory from the free reactants over each saddle, with Eckart's tunnelling. That is in series with their meeting, as hard spheres 5 Å across, and with the products' parting, by detailed balance with such a meeting (or for a single product, with its falling apart at kT/h). They're forward rates, in the limit of high pressure, with any complex in a steady state. An error of 10 kJ/mol changes one eightfold at 300 °C. The shared entropies' error can be tenfold too, and isn't in the spread."}, "known_errors": ["Against measurements on small molecules, ωB97M-V missed three of our five marks. Its reaction enthalpies are off by 7 kJ/mol on average (8%) in 27 cases with no transition metal, which passed, and by 20 (24%) in 14 with one, which missed. Its 16 rates of abstraction are off threefold on average, which passed. Its 12 other rates are off twentyfold, and their changes between like cases by 106%, which missed. The worst are its only two of transition metals: Ti(NMe2)4 with NH3 is ten million times too slow, for no known reason, and Fe(CO)4 with H2, which changes spin, 20,000 times too fast. Its 20 activation energies are off by 7 kJ/mol (42%), which missed. In that order CCSD(T), which lacks that Ti case, is off by 6%, 16%, elevenfold, eightfold and 21%. Four more cases have no calculated rate. Nearly all the rates are of silanes and germanes, and none is of Mo, W, Ru, Rh or Ir, nor of an exchange between centres, a silylation, an addition to an oxo or a transfer of O.", "In 47 random cases with a rate, most of them small, a separate search from other random starts gave one over ten times higher in 1 (2%), by 300,000 times, and over ten times lower in 2.", "DFT refines only the potential's lowest saddle for a stage, unless that fails. "], "molecules": {"Ti(N(CH3)2)3Cp": {"spin": "singlet", "reacting_bonds": ["Ti–C 2.39 Å, order 0.39; summed over that group's 5 donor atoms, 1.74"], "dipole_D": 0.39, "symmetry_number": 1}, "SiH4": {"spin": "singlet", "reacting_bonds": ["H–Si 1.48 Å, order 0.96"], "dipole_D": 0.0, "symmetry_number": 12}, "Ti(N(CH3)2)3(SiH3)": {"spin": "singlet", "reacting_bonds": ["Ti–Si 2.58 Å, order 0.87"], "dipole_D": 3.65, "symmetry_number": 3}, "CpH": {"spin": "singlet", "reacting_bonds": ["H–C 1.11 Å, order 0.92"], "dipole_D": 0.49, "symmetry_number": 2}}, "reaction_enthalpy_at_298_K_kJ_mol": {"ωB97M-V": 134.8, "PW6B95-D3(BJ)": 138.4, "PBE0-D3(BJ)": 122.6, "r²SCAN-D4": 133.9, "range": "15.8 kJ/mol, 12% of their mean size", "signs": "agree"}, "of_which_zero_point_kJ_mol": 1.9, "reaction_entropy_at_298_K_J_mol_K": 48.3, "ωB97M-V_reaction_free_energy_at_1_bar_kJ_mol": {"100 °C": 117.0, "200 °C": 112.5, "300 °C": 108.1, "400 °C": 103.7}, "paths": [{"whole_spin": "singlet", "tries": 176, "path": "The lowest found. A lower one may exist.", "stages": [{"saddle_between": "the reactants' complex and the products' complex, by descents on the potential, whose saddle is like this one", "imaginary_mode_cm-1": "936i", "enthalpy_over_the_free_reactants_at_298_K_kJ_mol": {"ωB97M-V": 243.5, "PW6B95-D3(BJ)": 228.8, "PBE0-D3(BJ)": 210.4, "r²SCAN-D4": 215.1, "range": "33.1 kJ/mol, 15% of their mean size", "signs": "agree"}, "of_which_zero_point_kJ_mol": -1.5, "entropy_at_298_K_J_mol_K": -149.5, "parting": ["Ti–C 2.44 Å, order 0.37; summed over that group's 5 donor atoms, 0.73", "H–Si 2.07 Å, order 0.27"], "forming": ["Ti–Si 2.69 Å, order 0.60", "H–C 1.34 Å, order 0.46"], "other_bonds_between_the_two": ["Ti–H 2.00 Å, order 0.22"], "charge_on_the_first_reactants_atoms_e": 0.14, "structure_Å": "Ti 0.00 0.00 0.00; C -2.30 1.48 0.87; H -2.25 2.50 1.30; H -2.29 1.58 -0.23; H -3.27 1.04 1.17; N -1.18 0.67 1.32; C -1.16 0.56 2.76; H -0.95 1.54 3.24; H -2.14 0.21 3.14; H -0.39 -0.15 3.10; C -2.32 -1.59 -0.91; H -3.30 -1.38 -1.38; H -2.03 -2.61 -1.21; H -2.48 -1.58 0.18; N -1.34 -0.59 -1.27; C -1.21 -0.45 -2.70; H -0.52 0.37 -2.95; H -2.19 -0.22 -3.17; H -0.83 -1.37 -3.19; C 1.91 1.12 -1.81; H 1.88 0.05 -2.08; H 1.73 1.70 -2.74; H 2.93 1.34 -1.45; N 0.91 1.42 -0.81; C 0.82 2.84 -0.50; H 0.54 3.42 -1.40; H 1.79 3.23 -0.12; H 0.07 3.01 0.28; C 2.78 -2.50 1.01; H 3.81 -2.52 1.38; C 1.66 -2.82 1.73; H 1.62 -3.09 2.79; C 0.49 -2.45 0.93; H -0.52 -2.82 1.13; C 1.00 -2.19 -0.42; H 0.42 -2.19 -1.34; C 2.38 -2.08 -0.31; H 3.07 -1.81 -1.11; Si 1.95 0.38 1.81; H 2.19 -0.28 3.13; H 3.31 0.59 1.21; H 1.49 1.76 2.17; H 0.69 -1.22 1.42"}]}], "rates": {"°C": [100, 200, 300, 400], "log10_rate_constant_cm3_per_molecule_and_s": {"ωB97M-V": [-48.1, -40.8, -36.0, -32.6], "PW6B95-D3(BJ)": [-46.0, -39.2, -34.7, -31.5], "PBE0-D3(BJ)": [-43.4, -37.2, -33.0, -30.1], "r²SCAN-D4": [-44.1, -37.7, -33.4, -30.4], "range": [4.7, 3.6, 3.0, 2.5]}, "ωB97M-V_log10_chance_per_collision": [-38.7, -31.5, -26.7, -23.4], "ωB97M-V_limited_at_300_°C_by": "a saddle", "ωB97M-V_tunnelling_factor_at_the_highest_saddle": [1.8, 1.4, 1.3, 1.2]}, "run_times": ["search over shapes, conformers and spins, with the learned potential OrbMol-v2, 2 runs (32 to 38 atoms): 111 to 296 s each on 16 vCPUs (AMD EPYC).", "ωB97X-D3(BJ) relaxations and vibrations, and single points in four functionals, in PySCF, 2 runs (32 to 38 atoms): 2,626 to 7,321 s each on 16 vCPUs (AMD EPYC).", "search over shapes, conformers and spins, with the learned potential OrbMol-v2, 2 runs (5 to 11 atoms): 13 to 20 s each on 4 vCPUs (AMD EPYC, Intel Xeon).", "ωB97X-D3(BJ) relaxations and vibrations, and single points in four functionals, in PySCF, 2 runs (5 to 11 atoms): 24 to 154 s each on 4 vCPUs (AMD EPYC).", "search for a reaction's path, with the learned potential OrbMol-v2 (43 atoms): 3,198 s on 16 vCPUs (AMD EPYC).", "ωB97X-D3(BJ) saddle search and vibrations, and single points in four functionals, in PySCF (43 atoms): 8,719 s on 32 vCPUs (AMD EPYC).", "search for a reaction's path, with the learned potential OrbMol-v2 (43 atoms): 2,875 s on 32 vCPUs (AMD EPYC)."]}